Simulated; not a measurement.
{"formula": "LaAuAl4Si2", "space_group": "R-3m", "property": "plasma frequency and Fermi velocity", "method": {"name": "r²SCAN", "program": "The DFT code and BoltzTraP2 26.3.1", "known_error": "In our tests on 28 metals, its plasma frequencies missed the measured ones by 13% in the median and were mostly too high, most of all in the magnets Fe and FeSn, at 1.7 and 2.6 times the measured."}, "notes": ["BoltzTraP2 interpolated the bands from 165 irreducible k-points. The sums over the Fermi surface are at 300 K, without spin–orbit coupling. The plasma frequency is Drude's, unscreened. All electrons are taken to have one mean free path λ, which isn't calculated. Correlations that make electrons heavier are left out."], "values": {"plasma_frequency_eV": 3.78, "rms_fermi_velocity_1e5_m_per_s": 7.12, "resistivity_times_mean_free_path_1e-16_ohm_m2": 25.3, "lowest_plasma_frequency_eV": 2.09, "highest_plasma_frequency_eV": 4.39, "resistivity_times_mean_free_path_along_best_axis_1e-16_ohm_m2": 18.9, "resistivity_times_mean_free_path_along_worst_axis_1e-16_ohm_m2": 78.2}, "structure": {"cell": {"a": 4.216, "c": 31.844}, "sites": [["La", "3a", 0, 0, 0], ["Au", "3b", 0, 0, 0.5], ["Al", "6c", 0, 0, 0.1922], ["Al", "6c", 0, 0, 0.4183], ["Si", "6c", 0, 0, 0.2729]], "relaxed_in": "r²SCAN", "starting_structure": "a guess, made by putting other elements into another crystal's structure, and relaxing or resizing it with learned potentials"}, "ground_state": {"method": "r²SCAN", "program": "dft", "energy_above_hull_meV_per_atom": 0, "magnetic_order": "none"}, "notes_on_the_results": {"notes": ["The plasma frequency is 4.39 eV in the ab plane and 2.09 along c, with a root mean square of 3.78. On their own k-mesh, these sums have 0.22 states per eV and atom at the Fermi level.", "The resistivity times λ is 18.9 × 10⁻¹⁶ Ω m² in the ab plane and 78.2 along c, with a harmonic mean of 25.3."]}, "run_times": {"this_property": ["r²SCAN single point with band energies (8 atoms, 338 k-points, bands at 66 k-points): 13 s on 4 vCPUs (AMD EPYC).", "r²SCAN single point with band energies, 2 runs (8 atoms, 338 k-points): 10 s (bands at 165 k-points) and 10 s (bands at 320 k-points) on 16 vCPUs (AMD EPYC).", "BoltzTraP2, band interpolation and Boltzmann transport, 2 runs (8 atoms, 4 bands): 4 s (66 irreducible k-points) and 5 s (165 irreducible k-points) on 4 vCPUs (Intel Xeon).", "Together these used 6.8 vCPU-minutes."]}}